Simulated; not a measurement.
{"material": "amorphous Si₅₇Y₃₀Sc₁₃ oxynitride with 23% N", "family": "silicate, aluminate and oxynitride glasses", "design": {"Al": 0, "Mg": 0, "Sr": 0, "La": 0, "Y": 30, "Sc": 13, "Ta": 0, "Ti": 0, "nitrogen": 23}, "nominal_atomic_percent": {"Si": 21.92, "Y": 11.53, "Sc": 5.0, "O": 47.4, "N": 14.16}, "method": "One small cell of this glass, which a learned potential quenched from the melt. r²SCAN in the DFT code relaxed the atoms without spin, in a cell whose volume the potential had set, and HSE06 was run on the result. A gap lies between a cell's highest filled and lowest empty levels at Γ, so tail and defect states count. The formation energy is from the elements' crystals and O₂ and N₂ molecules, with no correction. The quench is many orders of magnitude faster than any real melt's, and the glass has no hydrogen or pores, so a deposited film may be denser or lighter. This composition may crystallise, unmix or lose nitrogen when it is really melted.", "check_against_measurements": "None of these values has been checked against measurements.", "atoms_in_the_cell": {"N": 11, "O": 37, "Sc": 4, "Si": 17, "Y": 9}, "shows_crystalline_order": false, "formation_energy_ev_per_atom": -2.819, "r2scan_gap_ev": 3.874, "hse06_gap_ev": 4.764, "relaxation": {"converged": true, "steps": 8, "energy_change_ev": -0.156, "largest_force_left_ev_per_angstrom": 0.05}, "structure_from_the_learned_potential": {"cubic_cell_side_angstrom": 10.051, "positions_angstrom": {"N": [[1.028, 6.26, 9.507], [7.641, 9.796, 5.192], [5.808, 0.503, 0.239], [6.195, 1.931, 5.703], [9.515, 0.214, 1.78], [3.772, 3.395, 5.966], [0.976, 3.301, 6.184], [5.023, 2.393, 8.264], [7.553, 7.0, 5.351], [3.223, 0.059, 9.104], [2.165, 5.856, 6.309]], "O": [[9.377, 5.62, 7.058], [1.371, 9.652, 3.795], [3.671, 0.109, 1.678], [6.47, 6.96, 9.055], [2.738, 8.314, 7.039], [2.719, 3.991, 8.296], [6.867, 0.395, 7.814], [8.8, 1.739, 6.667], [4.013, 0.596, 6.422], [9.843, 8.417, 6.132], [5.35, 4.32, 4.027], [9.741, 2.29, 3.786], [6.867, 5.025, 7.147], [5.71, 8.532, 3.035], [9.107, 8.292, 3.527], [9.834, 5.219, 2.223], [4.293, 6.212, 2.231], [4.499, 8.062, 0.467], [1.145, 8.123, 1.69], [7.504, 2.46, 9.291], [8.345, 4.421, 5.023], [8.503, 2.721, 1.707], [8.208, 4.844, 0.202], [1.515, 0.603, 7.331], [6.149, 3.527, 1.323], [6.475, 1.128, 2.82], [2.567, 4.206, 3.609], [3.567, 3.236, 0.471], [4.803, 6.571, 6.861], [0.383, 8.798, 9.185], [4.157, 2.055, 3.643], [3.828, 7.626, 4.736], [4.98, 5.0, 9.062], [7.146, 6.137, 2.169], [0.337, 2.857, 9.122], [8.924, 7.398, 0.843], [1.116, 2.275, 1.492]], "Sc": [[4.746, 1.94, 1.697], [5.519, 6.262, 0.728], [0.736, 7.109, 7.526], [9.464, 3.465, 7.547]], "Si": [[4.764, 2.157, 6.586], [2.943, 9.907, 7.491], [8.537, 8.358, 5.154], [5.838, 5.983, 7.979], [9.808, 1.824, 2.215], [3.372, 7.025, 6.184], [8.037, 5.617, 6.117], [6.273, 1.388, 8.938], [7.427, 0.919, 6.362], [4.113, 3.589, 9.049], [3.894, 3.566, 4.243], [0.422, 7.594, 0.224], [8.587, 5.904, 1.445], [0.265, 9.119, 2.758], [7.552, 3.392, 0.568], [2.357, 4.151, 6.655], [4.32, 9.65, 0.207]], "Y": [[0.539, 4.446, 4.285], [5.346, 0.131, 4.416], [0.488, 0.961, 5.491], [7.288, 9.406, 1.782], [7.127, 3.006, 3.783], [1.08, 0.818, 9.628], [3.331, 8.093, 2.526], [5.77, 6.494, 3.979], [1.415, 4.246, 0.393]]}}, "structure_relaxed_by_dft": {"cubic_cell_side_angstrom": 10.051, "positions_angstrom": {"N": [[1.028, 6.281, 9.46], [7.58, 9.75, 5.211], [5.774, 0.479, 0.252], [6.213, 1.922, 5.71], [9.538, 0.232, 1.747], [3.8, 3.398, 5.985], [1.01, 3.337, 6.166], [5.045, 2.384, 8.28], [7.622, 6.948, 5.279], [3.195, 0.079, 9.131], [2.226, 5.875, 6.326]], "O": [[9.407, 5.652, 7.058], [1.388, 9.595, 3.757], [3.65, 0.138, 1.698], [6.429, 6.998, 9.089], [2.761, 8.342, 7.055], [2.732, 3.974, 8.295], [6.863, 0.389, 7.831], [8.823, 1.676, 6.649], [4.048, 0.595, 6.452], [9.867, 8.49, 6.057], [5.371, 4.318, 4.045], [9.815, 2.23, 3.796], [6.886, 5.07, 7.161], [5.732, 8.526, 3.013], [9.079, 8.344, 3.481], [9.779, 5.284, 2.245], [4.247, 6.227, 2.283], [4.397, 8.066, 0.507], [1.118, 8.107, 1.646], [7.511, 2.401, 9.364], [8.379, 4.325, 5.132], [8.508, 2.724, 1.778], [8.201, 4.799, 0.218], [1.538, 0.612, 7.313], [6.15, 3.476, 1.371], [6.45, 1.108, 2.834], [2.605, 4.244, 3.668], [3.592, 3.249, 0.473], [4.848, 6.618, 6.87], [0.325, 8.811, 9.158], [4.142, 2.05, 3.661], [3.883, 7.694, 4.768], [4.985, 5.007, 9.056], [7.076, 6.161, 2.103], [0.312, 2.884, 9.057], [8.884, 7.388, 0.787], [1.105, 2.329, 1.46]], "Sc": [[4.732, 1.938, 1.729], [5.419, 6.288, 0.731], [0.748, 7.119, 7.511], [9.497, 3.463, 7.411]], "Si": [[4.788, 2.163, 6.602], [2.959, 9.928, 7.513], [8.535, 8.348, 5.114], [5.857, 6.014, 7.999], [9.834, 1.83, 2.211], [3.415, 7.07, 6.213], [8.068, 5.606, 6.125], [6.274, 1.367, 8.972], [7.426, 0.888, 6.372], [4.132, 3.589, 9.048], [3.922, 3.559, 4.269], [0.385, 7.596, 0.176], [8.535, 5.912, 1.418], [0.268, 9.114, 2.709], [7.562, 3.358, 0.618], [2.393, 4.172, 6.657], [4.279, 9.659, 0.239]], "Y": [[0.542, 4.388, 4.228], [5.342, 0.08, 4.439], [0.481, 0.825, 5.484], [7.281, 9.435, 1.777], [7.116, 2.983, 3.827], [1.031, 0.822, 9.6], [3.285, 8.105, 2.546], [5.767, 6.508, 3.963], [1.388, 4.247, 0.298]]}}, "run_times": ["a learned potential's quench at 7 K/ps in LAMMPS, 4 melts to a run, 4 runs (398 atoms): 3,213 to 4,668 s each on 4 vCPUs (AMD EPYC, Intel Xeon).", "a learned potential's quench of 6 small cells in LAMMPS (78 atoms): 238 s on 4 vCPUs (Intel Xeon).", "r²SCAN relaxation, 6 runs (78 atoms): 22 to 71 s each on 16 vCPUs (AMD EPYC, Intel Xeon).", "r²SCAN single point, 6 runs (78 atoms): 5 to 10 s each on 16 vCPUs (AMD EPYC, Intel Xeon).", "HSE06 single point, 6 runs (78 atoms): 12 to 39 s each on 16 vCPUs (AMD EPYC, Intel Xeon)."]}